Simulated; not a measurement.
{"series": "Diffusion of Cl in place of Al, with one Al vacancy, along grain boundaries of NiAl (CsCl type)", "what_changes": "the boundary", "about": "These values are gathered from the members' own records, and the series may have further members that aren't given here. A pair of members is compared in the methods that have both. The methods disagree on it if two put it in opposite orders, each by more than any stated margin, and it's otherwise too close to tell if one is within that margin. Signs are counted likewise. A percentage is null where the mean size is within the margin. Agreement between methods doesn't show that they're right.", "quantities": [{"quantity": "migration barrier in the easiest direction, in eV", "methods_and_checks": ["r²SCAN forms and saddles in the DFT code, from a learned potential's search, with the other methods as single points on those structures, scaled to their own lattices. They're at 0 K, with one defect in a small periodic cell. Each migration barrier counts from the lowest state in its own cell, so a boundary that binds the mover can have a higher one than the crystal and still carry more. A migration barrier leaves out the cost of forming the defect. Antisites weren't sought beside a guest, while one of the host's own defects stands for any small group that was found with that atom less or more. Too few measurements could be compared to pass or fail our migration barriers in conducting compounds. The mean error of r²SCAN was 1.56 eV for 3 loosely measured activation energies of guests in films of TiN (205% of their size, with all of ours too high). Such measurements disagree widely, and a film may have open gaps between its grains."]}, {"quantity": "segregation energy of the lowest state, in eV (negative where it's bound)"}, {"quantity": "migration barrier in the easiest direction less the perfect crystal's, in eV", "methods_and_checks": ["r²SCAN forms and saddles in the DFT code, from a learned potential's search, with the other methods as single points on those structures, scaled to their own lattices. They're at 0 K, with one defect in a small periodic cell. Each migration barrier counts from the lowest state in its own cell, so a boundary that binds the mover can have a higher one than the crystal and still carry more. A migration barrier leaves out the cost of forming the defect. Antisites weren't sought beside a guest, while one of the host's own defects stands for any small group that was found with that atom less or more. Too few measurements could be compared to pass or fail our migration barriers in conducting compounds. The mean error of r²SCAN was 1.56 eV for 3 loosely measured activation energies of guests in films of TiN (205% of their size, with all of ours too high). Such measurements disagree widely, and a film may have open gaps between its grains."]}, {"quantity": "activation energy of that mover's dilute flux in the easiest direction less the perfect crystal's, in eV (with the segregation energy counted)", "methods_and_checks": ["r²SCAN forms and saddles in the DFT code, from a learned potential's search, with the other methods as single points on those structures, scaled to their own lattices. They're at 0 K, with one defect in a small periodic cell. Each migration barrier counts from the lowest state in its own cell, so a boundary that binds the mover can have a higher one than the crystal and still carry more. A migration barrier leaves out the cost of forming the defect. Antisites weren't sought beside a guest, while one of the host's own defects stands for any small group that was found with that atom less or more. Too few measurements could be compared to pass or fail our migration barriers in conducting compounds. The mean error of r²SCAN was 1.56 eV for 3 loosely measured activation energies of guests in films of TiN (205% of their size, with all of ours too high). Such measurements disagree widely, and a film may have open gaps between its grains. "]}]}